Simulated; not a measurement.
{"series": "The (001) films of Ru2Si (space group Pnma) with both faces ending in Si that, as cut, lies 0.24 Å above the next layer, of Ru", "what_changes": "the thickness", "about": "These values are gathered from the members' own records, and the series may have further members that aren't given here. A pair of members is compared in the methods that have both. The methods disagree on it if two put it in opposite orders, each by more than any stated margin, and it's otherwise too close to tell if one is within that margin. Signs are counted likewise. A percentage is null where the mean size is within the margin. Agreement between methods doesn't show that they're right.", "quantities": [{"quantity": "the ballistic conductance per area along [010], in 1/(fΩ m²)", "methods_and_checks": ["Plane-wave DFT in VASP, for perfect, free-standing cuts through the crystal, relaxed in r²SCAN in their shortest repeat, and scaled to each other method's lattice. PBEsol+SOC has spin–orbit coupling. Sizes are nominal. The ballistic conductance counts the open channels at 300 K, and isn't a resistivity. It hasn't been checked against measurements."], "members": [{"member": "0.62 nm, of Ru6Si4", "r²SCAN": 0.601, "PBEsol": 0.635, "RPBE": 0.608, "PBEsol+SOC": 0.615}, {"member": "0.99 nm, of Ru10Si6", "r²SCAN": 0.687, "PBEsol": 0.72, "RPBE": 0.685, "PBEsol+SOC": 0.705}], "agreement": {"margin": 0.02, "all methods": {"on_each_member's_sign": {"agree": 2, "disagree": 0}, "on_each_pair's_order": {"agree": 1, "disagree": 0}}, "PBEsol against r²SCAN": {"on_each_member's_sign": {"agree": 2, "disagree": 0}, "on_each_pair's_order": {"agree": 1, "disagree": 0}, "mean_difference": 0.0335, "mean_absolute_difference_as_percent_of_the_mean_size": 5.2, "mean_absolute_difference_in_changes_between_members_as_percent_of_their_mean_size": 1.2}, "RPBE against r²SCAN": {"on_each_member's_sign": {"agree": 2, "disagree": 0}, "on_each_pair's_order": {"agree": 1, "disagree": 0}, "mean_difference": 0.0025, "mean_absolute_difference_as_percent_of_the_mean_size": 0.7, "mean_absolute_difference_in_changes_between_members_as_percent_of_their_mean_size": 10.5}, "PBEsol+SOC against r²SCAN": {"on_each_member's_sign": {"agree": 2, "disagree": 0}, "on_each_pair's_order": {"agree": 1, "disagree": 0}, "mean_difference": 0.016, "mean_absolute_difference_as_percent_of_the_mean_size": 2.5, "mean_absolute_difference_in_changes_between_members_as_percent_of_their_mean_size": 4.7}}}, {"quantity": "the ballistic conductance per area along [100], in 1/(fΩ m²)", "methods_and_checks": ["Plane-wave DFT in VASP, for perfect, free-standing cuts through the crystal, relaxed in r²SCAN in their shortest repeat, and scaled to each other method's lattice. PBEsol+SOC has spin–orbit coupling. Sizes are nominal. The ballistic conductance counts the open channels at 300 K, and isn't a resistivity. It hasn't been checked against measurements."], "members": [{"member": "0.62 nm, of Ru6Si4", "r²SCAN": 0.609, "PBEsol": 0.638, "RPBE": 0.609, "PBEsol+SOC": 0.597}, {"member": "0.99 nm, of Ru10Si6", "r²SCAN": 0.401, "PBEsol": 0.442, "RPBE": 0.413, "PBEsol+SOC": 0.387}], "agreement": {"margin": 0.02, "all methods": {"on_each_member's_sign": {"agree": 2, "disagree": 0}, "on_each_pair's_order": {"agree": 1, "disagree": 0}}, "PBEsol against r²SCAN": {"on_each_member's_sign": {"agree": 2, "disagree": 0}, "on_each_pair's_order": {"agree": 1, "disagree": 0}, "mean_difference": 0.035, "mean_absolute_difference_as_percent_of_the_mean_size": 6.9, "mean_absolute_difference_in_changes_between_members_as_percent_of_their_mean_size": 5.8}, "RPBE against r²SCAN": {"on_each_member's_sign": {"agree": 2, "disagree": 0}, "on_each_pair's_order": {"agree": 1, "disagree": 0}, "mean_difference": 0.006, "mean_absolute_difference_as_percent_of_the_mean_size": 1.2, "mean_absolute_difference_in_changes_between_members_as_percent_of_their_mean_size": 5.8}, "PBEsol+SOC against r²SCAN": {"on_each_member's_sign": {"agree": 2, "disagree": 0}, "on_each_pair's_order": {"agree": 1, "disagree": 0}, "mean_difference": -0.013, "mean_absolute_difference_as_percent_of_the_mean_size": 2.6, "mean_absolute_difference_in_changes_between_members_as_percent_of_their_mean_size": 1.0}}}, {"quantity": "the excess energy over the bulk and any surplus element, for the nominal surface, as a mean of both faces, in J/m²", "methods_and_checks": ["Plane-wave DFT in VASP, for perfect, free-standing cuts through the crystal, relaxed in r²SCAN in their shortest repeat, and scaled to each other method's lattice. PBEsol+SOC has spin–orbit coupling. Sizes are nominal. The ballistic conductance counts the open channels at 300 K, and isn't a resistivity. It hasn't been checked against measurements."], "members": [{"member": "0.62 nm, of Ru6Si4", "r²SCAN": 1.9, "PBEsol": 2.09, "RPBE": 1.6}, {"member": "0.99 nm, of Ru10Si6", "r²SCAN": 1.91, "PBEsol": 2.06, "RPBE": 1.6}], "agreement": {"margin": 0.03, "all methods": {"on_each_member's_sign": {"agree": 2, "disagree": 0}, "on_each_pair's_order": {"agree": 0, "disagree": 0, "too_close_to_tell": 1}}, "PBEsol against r²SCAN": {"on_each_member's_sign": {"agree": 2, "disagree": 0}, "on_each_pair's_order": {"agree": 0, "disagree": 0, "too_close_to_tell": 1}, "mean_difference": 0.17, "mean_absolute_difference_as_percent_of_the_mean_size": 8.9, "mean_absolute_difference_in_changes_between_members_as_percent_of_their_mean_size": null}, "RPBE against r²SCAN": {"on_each_member's_sign": {"agree": 2, "disagree": 0}, "on_each_pair's_order": {"agree": 0, "disagree": 0, "too_close_to_tell": 1}, "mean_difference": -0.305, "mean_absolute_difference_as_percent_of_the_mean_size": 16.0, "mean_absolute_difference_in_changes_between_members_as_percent_of_their_mean_size": null}}}]}